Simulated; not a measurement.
{"formula": "TlScW2O8", "space_group": "C2/c", "property": "orbital make-up of the electronic states", "method": {"name": "r²SCAN, with Löwdin's projections of the states", "program": "our DFT code", "known_error": "In our tests on 61 crystals, our DFT code and VASP agreed within 0.05 eV on a centre and 1 point on a share nine times in ten, but another choice of orbitals often changes a share by 10 to 60% of itself, and typically moves a centre by 0.1 eV, or by 0.3 for an early metal's d and 0.7 for a metal's p."}, "notes": ["Our DFT code projects the states on free atoms' orbitals, made orthogonal by Löwdin's method, and our own script averages over energy, so counts and shares are approximate.", "A shell's centre is the mean energy of the middle 80% of its filled states, over all its element's atoms, and its marks are the means around their 10% and 90% points. Its count includes its share of the bonds, so a formally empty shell has one too.", "What a shell has below the lowest energy that is counted, as in the 2s bands of N, O and F, is left out, so its count can be short.", "Energies are from the valence-band top, and states are counted down to −12 eV, or −17 for Tl 6s. A shell may have gaps between its marks, so its centre is a mean and needn't be a level. Weight in a distant band can pull a mark far out, and the centre too.", "The shares of the highest filled and the lowest empty state are means over any states that are degenerate with them. Those within 0.3 eV can differ, since a flatter band nearby can outweigh that state.", "The rest of the states lies in shells that aren't named, such as most elements' outer s, or in no orbital, as between the atoms. Most metals' empty p shells aren't projected on, so their neighbours' counts and shares take in part of that weight.", "The d shell of Sc is wide enough to take in part of the neighbours' states, so its weight in the filled states can be too high.", "These states are calculated without spin–orbit coupling, which would split Tl 6p and W 5d.", "The remaining notes are on the crystal's structure and ground state.", "The gap in r²SCAN is typically 20 to 30% too narrow, by our tests."], "structure": {"cell": {"a": 10.759, "b": 10.085, "c": 7.389, "beta": 130.86}, "sites": [["Tl", "4e", 0, 0.2035, 0.25], ["Sc", "4e", 0, 0.777, 0.25], ["W", "8f", 0.198, 0.4988, 0.7251], ["O", "8f", 0.0135, 0.3864, 0.9527], ["O", "8f", 0.137, 0.0982, 0.7062], ["O", "8f", 0.1887, 0.4272, 0.4393], ["O", "8f", 0.1989, 0.151, 0.1074]], "relaxed_in": "r²SCAN", "starting_structure": "a guess, made by putting other elements into another crystal's structure, and relaxing or resizing it with learned potentials"}, "values": {"filled_shells": {"Tl 6s": {"electrons_per_atom": 1.9, "centre_eV": -1.96, "lower_mark_eV": -5.7, "upper_mark_eV": -0.3}, "Tl 6p": {"electrons_per_atom": 0.5, "centre_eV": -3.53, "lower_mark_eV": -5.7, "upper_mark_eV": -1.3}, "Sc 3d": {"electrons_per_atom": 1.1, "centre_eV": -3.45, "lower_mark_eV": -5.6, "upper_mark_eV": -1.6}, "W 5d": {"electrons_per_atom": 3.1, "centre_eV": -4.69, "lower_mark_eV": -6.1, "upper_mark_eV": -2.3}, "O 2p": {"electrons_per_atom": 4.8, "centre_eV": -3.0, "lower_mark_eV": -5.6, "upper_mark_eV": -1.2}}, "shares_within_0.3_eV_of_the_valence_band_top_percent": {"Tl 6s": 48, "O 2p": 42, "W 5d": 6, "Tl 6p": 1, "Sc 3d": 1, "the rest": 2}, "shares_within_0.3_eV_of_the_conduction_band_bottom_percent": {"W 5d": 63, "O 2p": 22, "Sc 3d": 9, "Tl 6p": 3, "the rest": 3}, "shares_of_the_highest_filled_state_percent": {"Tl 6s": 49, "O 2p": 43, "W 5d": 4, "Sc 3d": 2, "Tl 6p": 1, "the rest": 2}, "shares_of_the_lowest_empty_state_percent": {"W 5d": 65, "O 2p": 22, "Sc 3d": 10, "the rest": 2}}, "ground_state": {"method": "r²SCAN", "program": "our DFT code", "energy_above_hull_meV_per_atom": 0, "magnetic_order": "none"}, "run_times": {"this_property": ["Our DFT code, r²SCAN single point with density of states (24 atoms, 80 k-points, 810-point k-mesh for the density of states): 84 s on 16 vCPUs (Intel Xeon)."]}}